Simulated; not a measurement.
{"formula": "Ca4GeSi", "space_group": "R-3m", "property": "Seebeck coefficient against doping and temperature", "of": {"carriers": "electrons"}, "method": {"name": "Boltzmann equation at a constant relaxation time, on HSE06's bands with spin–orbit coupling", "program": "The DFT code and BoltzTraP2 26.3.1", "known_error": "In our tests on 16 doped crystals with gaps under 1 eV in r²SCAN, it missed 66 measured coefficients by 20 μV/K in the median, and nine in ten by under 70. Our tests had bands that were fitted to HSE06's levels at fewer k-points. Our checks add no k-points between the lines that a note describes, so a value can occasionally be off by several times what they show, above all where many bands cross near an edge, as in a supercell."}, "notes": ["Each mass is that of one parabolic band with as many electrons and the same conductivity or Seebeck coefficient. Those are of the electrons alone, and count the undoped crystal's own among them.", "The values without an axis are for grains of all orientations side by side.", "While one sign of carrier conducts, the coefficient depends on how the relaxation time changes with energy, and not on its length. The second set of values has scattering in proportion to the density of states, which in doped crystals missed measurements by more, nearly always falling short, and sometimes had the wrong sign.", "The highest power factor is sought among the dopings of 10¹⁷ to 10²¹ per cm³ that give the coefficient the carriers' own sign, and leave the Fermi level within 0.5 eV of the gap.", "Doping only moves the Fermi level in the static crystal's bands, which is crude at 10²¹ per cm³. Phonon drag and polarons are left out, and whether the crystal can be so doped or so heated isn't calculated."], "caution": "Some of these results are doubtful; see the notes after them.", "structure": {"cell": {"a": 5.068, "c": 24.827}, "sites": [["Ca", "6c", 0, 0, 0.1251], ["Ca", "6c", 0, 0, 0.3751], ["Ge", "3a", 0, 0, 0], ["Si", "3b", 0, 0, 0.5]], "relaxed_in": "r²SCAN", "starting_structure": "a guess, made by putting other elements into another crystal's structure, and relaxing or resizing it with learned potentials"}, "values": {"net_doping_per_cm3": [1e+18, 1e+19, 1e+20, 1e+21], "seebeck_coefficient_microvolt_per_K": {"300 K": [-469, -274, -109, -31], "600 K": [-564, -368, -183, -61], "900 K": [-485, -421, -235, -88]}, "seebeck_coefficient_with_scattering_by_density_of_states_microvolt_per_K": {"300 K": [-418, -225, -70, -11], "600 K": [-507, -311, -130, -23], "900 K": [-499, -362, -175, -38]}, "seebeck_coefficient_by_axis_microvolt_per_K": {"a": {"300 K": [-469, -274, -109, -31], "600 K": [-564, -368, -183, -61], "900 K": [-484, -421, -235, -88]}, "c": {"300 K": [-469, -274, -109, -31], "600 K": [-564, -368, -183, -61], "900 K": [-488, -421, -235, -88]}}, "conductivity_over_relaxation_time_1e18_per_ohm_m_s": {"300 K": [0.067, 0.66, 6.2, 47], "600 K": [0.061, 0.61, 5.8, 46], "900 K": [0.12, 0.57, 5.4, 44]}, "conductivity_over_relaxation_time_by_axis_1e18_per_ohm_m_s": {"a": {"300 K": [0.067, 0.66, 6.2, 47], "600 K": [0.061, 0.61, 5.8, 46], "900 K": [0.12, 0.57, 5.4, 44]}, "c": {"300 K": [0.067, 0.66, 6.2, 47], "600 K": [0.061, 0.61, 5.8, 46], "900 K": [0.12, 0.57, 5.4, 44]}}, "undoped_seebeck_coefficient_microvolt_per_K": {"600 K": -658, "900 K": -445}, "undoped_seebeck_coefficient_with_scattering_by_density_of_states_microvolt_per_K": {"600 K": -798, "900 K": -526}, "undoped_seebeck_coefficient_by_axis_microvolt_per_K": {"a": {"600 K": -652, "900 K": -442}, "c": {"600 K": -669, "900 K": -450}}, "undoped_conductivity_over_relaxation_time_1e18_per_ohm_m_s": {"600 K": 0.0022, "900 K": 0.089}, "undoped_conductivity_over_relaxation_time_by_axis_1e18_per_ohm_m_s": {"a": {"600 K": 0.0022, "900 K": 0.089}, "c": {"600 K": 0.0022, "900 K": 0.088}}, "undoped_carriers_of_each_sign_per_cm3": {"600 K": 3.2e+16, "900 K": 1.4e+18}, "fermi_level_above_the_conduction_band_bottom_eV": {"300 K": [-0.08, -0.01, 0.08, 0.35], "600 K": [-0.21, -0.09, 0.06, 0.34], "900 K": [-0.31, -0.19, 0.01, 0.33]}, "conductivity_mass_in_electron_masses": {"300 K": [0.42, 0.42, 0.45, 0.6], "600 K": [0.46, 0.46, 0.48, 0.61], "900 K": [0.5, 0.5, 0.52, 0.64]}, "seebeck_mass_in_electron_masses": {"300 K": [0.83, 0.83, 0.86, 1.0], "600 K": [0.87, 0.87, 0.89, 1.0], "900 K": [0.91, 0.91, 0.93, 1.0]}, "highest_power_factor_over_relaxation_time_1e10_W_per_m_K2_s": {"300 K": 7.5, "600 K": 21, "900 K": 38}, "doping_at_that_power_factor_per_cm3": {"300 K": 7e+19, "600 K": 2e+20, "900 K": 4e+20}, "seebeck_coefficient_at_that_power_factor_microvolt_per_K": {"300 K": -132, "600 K": -132, "900 K": -133}, "gap_of_these_bands_eV": 0.98}, "ground_state": {"method": "r²SCAN", "program": "dft", "energy_above_hull_meV_per_atom": 0, "magnetic_order": "none"}, "notes_on_the_results": {"notes": ["HSE06's levels were calculated at every k-point. A rough fit to them, from r²SCAN's bands, served only to choose the first of those k-points.", "The bands have a gap of 0.98 eV, against a gap of 0.77 eV in r²SCAN with spin–orbit coupling.", "Within 0.3 eV of their bottom, the conduction bands have minima at the zone-boundary point k = (0, 0.5, 1) (3 valleys). Here k is in the reciprocal axes of the conventional cell. Valleys with a barrier of under 15 meV between them count as one. Where two bands cross, the interpolation can make the crossing look like a valley.", "The sums count the calculated bands' states within 1.2 eV of the band edges, with BoltzTraP2's limit on the Fermi function's argument (fd._FD_XMAX) set to 60. For the second set, our script finds the mean squared velocity at each energy in bins of 0.005 meV, on up to eight randomly shifted k-meshes.", "BoltzTraP2 interpolated the bands from 1,433 k-points that symmetry leaves distinct, and misses further points near the edges by about 1 meV. The crystal's lattice planes lie up to 8.3 Å apart, so each k-point near a band edge was put on a line of 16 across the zone, at right angles to those planes. As a check, the sums were repeated with lines of half as many, and with a Fourier series that is smoother from one line to the next, each time with other random shifts. That changes the given tables of Seebeck coefficients and conductivities by 2% or less, with a coefficient's size taken as at least 86 μV/K and at most 500.", "The undoped crystal's own electrons and holes change the coefficient by 10 μV/K or more up to 10¹⁸ per cm³ at 900 K, and the second set's often at heavier doping and lower temperature too. Those values hang on the gap, and on giving electrons and holes the same relaxation time.", "The undoped values hang on the gap, and the coefficient above all on the assumption that electrons and holes have the same relaxation time. At 600 K they hold only for a perfect crystal, since a real one's defects can outnumber so few carriers. At 300 K so few carriers cross the gap that they aren't given.", "The remaining notes are on the crystal's structure and ground state.", "At its size, the gap in r²SCAN is typically 20 to 40% too narrow, by our tests, and can be under half the real one."]}, "run_times": {"this_property": ["r²SCAN+SOC single point with band energies, 5 runs (6 atoms, 108 k-points): from 8 s (bands at 32 k-points) to 20 s (bands at 155 k-points) on 16 vCPUs, summing to 57 s.", "r²SCAN+SOC single point with band energies (6 atoms, 108 k-points, bands at 8 k-points): 12 s on 4 vCPUs (AMD EPYC).", "Gaussian-process model of a hybrid's correction to the bands, 4 runs: 1 to 2 s each on 4 vCPUs, summing to 6 s.", "HSE06+SOC single point with band energies, 3 runs (6 atoms, 32 k-points, light settings): from 65 s (bands at 20 k-points) to 84 s (bands at 28 k-points) on 16 vCPUs (AMD EPYC), summing to 3.7 min.", "HSE06+SOC single point with band energies, 6 runs (6 atoms, 32 k-points, light settings): from 4.4 min (bands at 43 k-points) to 22 min (bands at 283 k-points) on 16 vCPUs (Intel Xeon), summing to 80 min.", "BoltzTraP2, band interpolation and Boltzmann transport, 3 runs (6 atoms, 7 bands): from 16 s (725 irreducible k-points) to 32 s (1,433 irreducible k-points) on 4 vCPUs (AMD EPYC), summing to 73 s.", "BoltzTraP2, band interpolation and search for valleys (6 atoms, 7 bands, 295 irreducible k-points): 5 s on 4 vCPUs (AMD EPYC).", "Together these used 23 vCPU-hours."]}}